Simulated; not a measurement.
{"property": "binding of a point defect to a dislocation", "host": "Cu", "host_structure": "fcc", "dislocation": "1/2⟨110⟩ 60° dislocation", "burgers_vector": "1/2⟨110⟩, 2.52 Å long", "line": "⟨110⟩", "glide_plane": "{111}", "defect": "Mg in place of Cu", "series": ["Substitutes for Cu, and its vacancy, at the 1/2⟨110⟩ 60° dislocation in Cu, by defect", "Mg in place of Cu at the dislocations of Cu, by dislocation", "Substitutional Mg at the 1/2⟨110⟩ 60° dislocation in fcc elements, by host"], "definition": "The defect's energy in the perfect crystal less that at its best place found at the core, each over the same cell without it, so that a positive value means attraction. The defect is defined by the atoms added and removed, and may take any shape.", "cell": "A periodic cell of 630 atoms, 7.6 Å long along the line, has two straight dislocations of opposite sign. Each lies 22 Å from the nearest other, and the cell was strained to cancel its mean normal stresses across the line, which leaves shear stresses of up to 0.9 GPa. Like dislocations repeat every 38 Å on a glide plane, which makes a split or spread core narrower than a lone one. One dislocation takes the defect.", "method": "Plane-wave PAW DFT in our DFT code, at 0 K, with no vibrations or spin–orbit coupling. Every run has a cutoff of 330 eV (the middle of its fade, and below the program's default for many elements), with our DFT code's larger frozen core for Cu, and Gaussian smearing of 0.25 eV. PBEsol relaxed the structures, at its own lattice. The values in r²SCAN and RPBE are single points on those, scaled to each one's own volume. Each supercell's energy follows our DFT code's search for lower electronic states, magnetic ones included. The reference is a perfect supercell of 243 atoms with the same length along the line. Forces are under 0.02 eV/Å, with the atoms over 10 Å across the line from the defect held, on a 1×1×2 k-mesh that is shifted by a quarter step. Half-shifted meshes of 2×3×8 and 3×3×8 in the two cells, run from the same moments with no new search, change PBEsol's binding by -0.05 eV, which is added to each method's value. They also decide between places within 0.08 eV.", "search": "At the core the learned potential PET-MAD made 42 relaxations, from unlike sites and from random leaps. DFT relaxed 4 structures: the lowest of those and some sites picked for their strain or bonding. The perfect crystal was searched likewise, with 1 in DFT.", "known_errors": "This kind of calculation narrowly missed its check against measurements. r²SCAN gave 9 of 13 bindings within a factor of 1.5 (median error 18%), while H in Al, N in Fe, O in Ta and Ag in Al were 36 to 70% too weak. Differences between like cases had 13 of 16 signs right, but a median error of 53%, where 50% was allowed. That covers only the hosts Al, Fe, Ni, Cu, Ag, Ta and W. In a test with embedded-atom potentials, this cell bound a vacancy 15% more strongly in Al and 26% more strongly in Cu than a cell over twice as wide. In 5 DFT repeats, a line at least half as long again changed the binding by 0.015 eV (3%) on average. In 11 random cases, a search twice as wide and from another seed changed none by over 0.03 eV (3%). On nine bindings in Al, Cu, Mo and W, eight of them in smaller cells, r²SCAN in VASP differed by 0.012 eV (2%) on average, and by at most 0.035 eV (9%). On 27 in Al, Nb and Ta it differed by 0.029 eV (4%) on average, and most for Fe, whose moments differed too: by 0.12 eV (14%) in Ta, and by 0.23 eV in Nb, where our DFT code found no binding. In 58 tests of r²SCAN, PBEsol and RPBE on small cells, these settings gave forces within 0.5% of those at 600 eV with the default cores.", "binding_energy_eV": {"PBEsol": 0.32, "r²SCAN": 0.31, "RPBE": 0.26}, "agreement": "All find attraction. They span 0.06 eV, or 20% of their mean size.", "by_place": {"about": "PBEsol's binding at each unlike place that it relaxed, on the relaxations' mesh, plus the finer meshes' change of the best place's binding. So the other rows can be 0.1 eV off.", "columns": ["x from the core's middle (Å)", "y", "the clean site's volume (% over the crystal's)", "nearest atoms", "binding (eV)"], "rows": [[-3.2, 1.2, 5.9, "13 Cu at 2.52–2.96 Å", 0.32], [-5.5, 1.3, 5.1, "13 Cu at 2.52–3.01 Å", 0.29], [15.7, -0.4, -0.2, "12 Cu at 2.55–2.59 Å", -0.01, "between the dislocations"], [-3.4, -0.8, -2.9, "12 Cu at 2.47–3.03 Å", -0.19]]}, "structures_in_PBEsol": {"about": "Of the main states. Atoms are given in Å from the guest, with z along the line, and at the core y normal to {111}. The crystal's nearest neighbours are 2.52 Å apart. A Löwdin charge depends on its basis, and suits only a comparison of the two places.", "clean_core": {"atoms_unlike_the_crystal's_by_common_neighbour_analysis_in_2.52_ang_of_line": {"hcp": 6, "other": 5}}, "at_the_core": {"ang_from_the_core's_middle": 3.5, "side": "away from the extra half-plane (stretched)", "clean_site's_Voronoi_volume_percent_over_the_crystal's": 5.9, "nearest_atoms": "13 Cu at 2.52–2.96 Å", "ang_off_its_site": 0.02, "host_atoms_that_moved_over_0.3_bonds": 0, "Lowdin_charge_e": 0.93, "moment_added_to_the_cell_muB": 0.0, "atoms": ["Mg 0.00 0.00 0.00", "Cu -0.11 -2.19 1.24", "Cu -0.04 -0.01 -2.56", "Cu -0.04 -0.01 2.56", "Cu -0.11 -2.19 -1.33", "Cu -0.84 2.11 -1.20", "Cu 1.53 2.08 0.11", "Cu -0.83 2.09 1.37", "Cu 2.40 0.03 1.28", "Cu 2.40 0.02 -1.27", "Cu -2.42 0.09 -1.27", "Cu -2.42 0.09 1.28", "Cu 1.94 -2.09 -0.06", "Cu -2.16 -2.03 -0.04", "Cu 1.45 2.01 -2.40", "Cu 1.46 2.02 2.62", "Cu -3.08 2.15 0.07", "Cu 1.94 -2.08 2.46"]}, "in_the_perfect_crystal": {"nearest_atoms": "12 Cu at 2.55–2.58 Å", "ang_off_its_site": 0.0, "host_atoms_that_moved_over_0.3_bonds": 0, "Lowdin_charge_e": 0.94, "moment_added_to_the_cell_muB": 0.0, "atoms": ["Mg 0.00 0.00 0.00", "Cu 0.00 0.00 -2.55", "Cu 0.00 0.00 2.55", "Cu -1.49 -2.10 0.00", "Cu 1.49 2.10 0.00", "Cu -0.75 2.10 1.28", "Cu 0.75 -2.10 -1.28", "Cu -2.23 0.00 -1.28", "Cu -2.23 0.00 1.28", "Cu 2.23 0.00 -1.28", "Cu 2.23 0.00 1.28", "Cu -0.75 2.10 -1.28", "Cu 0.75 -2.11 1.28", "Cu 1.45 2.05 2.51", "Cu -1.45 -2.05 -2.51", "Cu -1.45 -2.05 2.51", "Cu 1.45 2.05 -2.51", "Cu 2.91 -2.05 0.00", "Cu -2.91 2.05 0.00"]}}, "run_times": ["PBEsol relaxation of the host alone in the dipole's cell, with a search for lower electronic states, in our DFT code (630 atoms): 127 s on one H100.", "a search of a defect's sites and shapes, with the learned potential PET-MAD, 2 runs (243 to 630 atoms): 114 to 128 s each on 16 vCPUs (AMD EPYC, Intel Xeon).", "PBEsol relaxation of the defect in the dipole's cell, with a search for lower electronic states, in our DFT code, 2 runs (630 atoms): 123 to 124 s each on one H200.", "PBEsol relaxation of the defect in the dipole's cell, with a search for lower electronic states, in our DFT code, 2 runs (630 atoms): 125 to 126 s each on one H100.", "PBEsol single point of the host alone in the dipole's cell, on a finer mesh, in our DFT code (630 atoms): 132 s on one H100.", "PBEsol single point of the defect in the dipole's cell, on a finer mesh, in our DFT code, 2 runs (630 atoms): 106 to 107 s each on one H200.", "r²SCAN single point of the defect in the dipole's cell, with a search for lower electronic states, in our DFT code (630 atoms): 192 s on one H100.", "r²SCAN single point of the host alone in the dipole's cell, with a search for lower electronic states, in our DFT code (630 atoms): 168 s on one H200.", "RPBE single point of the defect in the dipole's cell, with a search for lower electronic states, in our DFT code (630 atoms): 119 s on one H100.", "RPBE single point of the host alone in the dipole's cell, with a search for lower electronic states, in our DFT code (630 atoms): 108 s on one H200.", "PBEsol relaxation of the host alone in the perfect supercell, with a search for lower electronic states, in our DFT code (243 atoms): 452 s on 16 vCPUs (AMD EPYC).", "PBEsol relaxation of the defect in the perfect supercell, with a search for lower electronic states, in our DFT code (243 atoms): 497 s on 16 vCPUs (AMD EPYC).", "PBEsol single point of the host alone in the perfect supercell, on a finer mesh, in our DFT code (243 atoms): 25 s on one H100.", "PBEsol single point of the defect in the perfect supercell, on a finer mesh, in our DFT code (243 atoms): 27 s on one H100.", "r²SCAN single point of the defect in the perfect supercell, with a search for lower electronic states, in our DFT code (243 atoms): 851 s on 16 vCPUs (AMD EPYC).", "r²SCAN single point of the host alone in the perfect supercell, with a search for lower electronic states, in our DFT code (243 atoms): 711 s on 16 vCPUs (AMD EPYC).", "RPBE single point of the defect in the perfect supercell, with a search for lower electronic states, in our DFT code (243 atoms): 655 s on 16 vCPUs (AMD EPYC).", "RPBE single point of the host alone in the perfect supercell, with a search for lower electronic states, in our DFT code (243 atoms): 420 s on 16 vCPUs (AMD EPYC)."]}